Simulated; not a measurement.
{"material": "Fm-3m Ac(111) on Pnma YF₃(101)", "family": "metals on semiconductors and insulators", "design": {"substrate": "YF3", "film": "Ac", "fit": 1}, "method": "One abrupt interface between two stoichiometric slabs in vacuum, at 0 K, with the film strained to the substrate. Indices are on the axes of each space group's standard setting. Each crystal was relaxed beforehand in r²SCAN+rVV10 in VASP. The learned potential PET-MAD ranked its faces and endings, and with D3 chose the arrangement, and but for magnetic metals and some other magnets set the film's thinning and inner displacements and each slab's far face, which DFT holds as they are. r²SCAN+rVV10 in our DFT code (PAW, 480 eV, dipole correction) relaxed up to 6 Å on each side of the interface, and the same atoms of each slab alone, for up to three pairs of endings. The values are those of the pair with the highest work of separation less the cost of its two cuts, which is the potential's less what the bare slabs gain in DFT. Band edges are those of the unstrained bulk crystals in HSE06, plus any spin–orbit shift from r²SCAN in VASP, lined up by the atoms' potentials in each slab's middle, and followed to the interface along any field there.", "check_against_measurements": {"summary": "The barriers were compared with published measurements on 249 pairs, whatever face was measured and with a pair's two barriers related by its measured gap, and were 0.45 eV off for electrons and 0.53 for holes (root mean square), with the largest misses on wide gaps. Their differences between two substrates under one metal beat predicting none, though for electrons only narrowly without the gaps of over 5 eV, but those between two metals on one substrate didn't: they were 0.44 eV off against 0.38, though 70% of those measured at 0.2 eV or more had the right sign. The works were compared with those of 62 pairs, mostly from liquid drops on ceramics or glass and then raised by 28% (the median by which the solid metals' calculated surface energies exceed their liquids' measured surface tensions), and were 0.76 J/m² too high on average, most of all on nitrides, SiC and diamond, and their differences were worse than predicting none (1.04 against 0.54 J/m²). The dipole is unchecked. Where two metals' barriers were calculated to differ by 0.65 eV or more, the measured difference was typically a third of that, so a ranking of metals is the calculation's, and may not hold in real contacts. The 25 electron barriers that were calculated at 0.6 eV or less, with 1.5 eV or more for holes, were 0.5 eV too low on average. About a fifth of the library was added after this comparison: most of its magnets, ordered alloys and semimetals, every crystal of over 24 atoms, and those with Pr, Nd or a noble gas. Eleven electron barriers with those metals, seven of them Cr's, were then 0.77 eV off, or 0.43 without Cr on BN, which was 2.2 eV too low. Three more were stopped unfinished.", "properties": {"electron barrier": {"bar": "missed, with an error in a change of substrate of 0.63 eV, against a bar of 0.40 and 1.31 for predicting no change", "least_change_taken_as_resolved": "0.65 eV"}, "hole barrier": {"bar": "missed, with an error in a change of substrate of 0.80 eV, against a bar of 0.40 and 1.71 for predicting no change", "least_change_taken_as_resolved": "0.8 eV"}}, "failed": {"a barrier's change between two metals on one substrate": "an error of 0.44 eV, against a bar of 0.40 and 0.38 for predicting no change", "work of separation": "an error in a change of 1.04 J/m², against a bar of 0.45 and 0.54 for predicting no change"}}, "known_limit": "Against measurements of liquid metals on crystals with a gap, this method's works of separation did worse than predicting no change. They are those of ideal, clean faces, and can be many times the measured ones, above all on diamond, SiC and nitrides.", "warnings": ["Nothing tests how far the two crystals would react in time, or whether this interface could be grown. Other faces, endings or oxygen contents can give very different values."], "caution": "Some of these results are doubtful; see the notes after them.", "substrate": {"formula": "YF3", "space_group": "Pnma", "lattice_lengths_A": [6.37, 6.835, 4.34], "face": "(101)", "cells_in_the_ending": 1, "outer_planes_before_relaxing": "F, F at 0.6 Å, F₂ at 1.0 Å, Y at 1.3 Å (the cut goes through a plane of F₂, and leaves it partly filled, with F)", "on_the_relaxed_bare_face": "each element's outermost atom lies at a depth of 0.0 Å for F and 1.3 Å for Y", "hse06_gap_eV": 10.31, "r2scan_rvv10_gap_without_spin_orbit_coupling_eV": 8.72, "spin_orbit_coupling_included": true, "bare_ionisation_energy_eV": 10.91, "bare_electron_affinity_eV": 0.59}, "film": {"formula": "Ac", "space_group": "Fm-3m", "lattice_lengths_A": [5.657, 5.657, 5.657], "face": "(111)", "cells_in_the_ending": 1, "outer_planes_before_relaxing": "Ac, Ac at 3.3 Å", "note": "The lattice lengths are the unstrained crystal's, and the bare levels the strained film's.", "bare_work_function_eV": 3.13}, "fit": "4 cells of Ac(111) on 1 of YF₃(101), with [1-21] along [010], in 52.7 Å² and 112 atoms; the film is strained by −1.4% and −3.7% in the plane and +1.1% along its normal", "values": {"electron_barrier_eV": 2.15, "hole_barrier_eV": 8.16, "work_of_separation_J_per_m2": 0.78, "shortest_distance_across_A": 2.68, "interface_dipole_eV": 0.38}, "standard_errors": {}, "definitions": {"electron_barrier_eV": "The substrate's conduction edge less the Fermi level.", "hole_barrier_eV": "The Fermi level less the substrate's valence edge.", "work_of_separation_J_per_m2": "The energy to part the interface into two relaxed slabs, with the film still strained.", "shortest_distance_across_A": "The shortest distance between an atom of the substrate and one of the film.", "interface_dipole_eV": "How far joining raises the film's levels against the substrate's, from where a common vacuum level puts them."}, "search": ["the learned potential PET-MAD, with D3's dispersion, relaxed 32 placings, and has a work of separation of 1.01 J/m² for this one", "YF₃ ends, before relaxing and in one cell of its face, in F, F at 0.6 Å, F₂ at 1.0 Å, Y at 1.3 Å (the cut goes through a plane of F₂, and leaves it partly filled, with F)"], "other_endings": [], "bonding": "shortest distance across 2.68 Å (Ac–F, the film's atom first); contacts within 1.17 times their covalent radii and 0.7 Å of both atoms' shortest: Ac–F 11.4 per nm² at 2.68–2.97 Å, Ac–Y 1.9 per nm² at 4.12 Å", "structure": {"cell_A": [[6.835, 0.0, 0.0], [0.0, 7.708, 0.0], [0.0, 0.0, 48.0]], "symbols": "F F F F Y Y F F F F Y Y F F F F F F F F Y Y F F F F Y Y F F F F F F F F Y Y F F F F Y Y F F F F F F F F Y Y F F F F Y Y F F F F F F F F Y Y F F F F Y Y F F F F F F F F Y Y F F F F Y Y F F F F Ac Ac Ac Ac Ac Ac Ac Ac Ac Ac Ac Ac Ac Ac Ac Ac", "substrate_atoms": 96, "positions_from_the_learned_potential_A": [[1.71, 5.77, 7.32], [1.71, 2.04, 7.86], [3.79, 0.32, 8.08], [6.47, 0.32, 8.08], [1.71, 4.05, 8.66], [1.71, 7.63, 8.75], [3.89, 3.42, 8.88], [6.36, 3.42, 8.88], [3.09, 5.75, 9.44], [0.33, 5.75, 9.44], [5.13, 1.41, 9.43], [5.13, 4.99, 10.05], [2.98, 1.25, 10.27], [0.44, 1.25, 10.27], [5.13, 7.21, 10.66], [1.71, 3.67, 10.85], [5.13, 2.98, 11.22], [1.71, 7.03, 11.55], [3.86, 5.31, 11.88], [6.39, 5.31, 11.88], [1.71, 1.48, 12.14], [1.71, 5.08, 12.66], [3.86, 0.91, 12.69], [6.39, 0.91, 12.69], [2.99, 3.23, 13.06], [0.43, 3.23, 13.06], [5.13, 6.76, 13.13], [5.13, 2.6, 13.58], [2.99, 6.51, 13.9], [0.43, 6.51, 13.9], [5.13, 4.8, 14.3], [1.71, 1.16, 14.45], [5.13, 0.53, 14.91], [1.71, 4.6, 15.06], [3.85, 2.89, 15.45], [6.4, 2.89, 15.45], [1.71, 6.79, 15.78], [1.71, 2.63, 16.23], [3.85, 6.17, 16.3], [6.4, 6.17, 16.3], [2.99, 0.78, 16.65], [0.43, 0.78, 16.65], [5.13, 4.32, 16.72], [5.13, 0.16, 17.17], [2.99, 4.06, 17.49], [0.43, 4.06, 17.49], [5.13, 2.35, 17.88], [1.71, 6.43, 18.04], [5.13, 5.79, 18.49], [1.71, 2.16, 18.65], [3.85, 0.45, 19.04], [6.4, 0.45, 19.04], [1.71, 4.35, 19.36], [1.71, 0.19, 19.81], [3.85, 3.72, 19.88], [6.4, 3.72, 19.88], [2.99, 6.05, 20.23], [0.43, 6.05, 20.23], [5.13, 1.88, 20.3], [5.13, 5.42, 20.75], [2.99, 1.62, 21.08], [0.43, 1.62, 21.08], [5.13, 7.62, 21.47], [1.71, 3.98, 21.62], [5.13, 3.35, 22.08], [1.71, 7.42, 22.23], [3.85, 5.71, 22.63], [6.4, 5.71, 22.63], [1.71, 1.91, 22.95], [1.71, 5.47, 23.29], [3.84, 1.3, 23.53], [6.42, 1.3, 23.54], [2.96, 3.63, 23.87], [0.46, 3.63, 23.87], [5.13, 7.16, 23.84], [5.12, 3.05, 24.28], [3.0, 6.83, 24.72], [0.42, 6.84, 24.72], [5.13, 5.21, 25.15], [1.72, 1.47, 25.31], [5.12, 0.75, 25.72], [1.69, 5.02, 26.04], [3.85, 3.19, 26.21], [6.41, 3.19, 26.2], [1.72, 7.2, 26.49], [1.71, 3.02, 27.0], [3.79, 6.5, 27.37], [6.52, 6.46, 27.42], [2.94, 1.13, 27.67], [0.47, 1.13, 27.61], [5.14, 4.6, 27.46], [5.15, 0.55, 27.92], [3.01, 4.22, 28.37], [0.37, 3.99, 28.49], [5.04, 2.63, 28.54], [5.15, 5.16, 29.63], [5.8, 6.79, 40.68], [0.21, 1.0, 37.55], [1.78, 6.68, 34.34], [6.18, 6.91, 31.51], [5.8, 2.93, 40.68], [0.21, 4.85, 37.55], [1.55, 2.8, 34.15], [6.22, 2.97, 30.9], [2.38, 1.01, 40.68], [3.63, 2.93, 37.55], [5.01, 0.99, 34.5], [2.84, 1.02, 31.11], [2.38, 4.86, 40.68], [3.63, 6.78, 37.55], [5.06, 4.74, 34.35], [2.8, 4.91, 30.89]], "relaxed_positions_A": [[1.71, 5.77, 7.32], [1.71, 2.04, 7.86], [3.79, 0.32, 8.08], [6.47, 0.32, 8.08], [1.71, 4.05, 8.66], [1.71, 7.63, 8.75], [3.89, 3.42, 8.88], [6.36, 3.42, 8.88], [3.09, 5.75, 9.44], [0.33, 5.75, 9.44], [5.13, 1.41, 9.43], [5.13, 4.99, 10.05], [2.98, 1.25, 10.27], [0.44, 1.25, 10.27], [5.13, 7.21, 10.66], [1.71, 3.67, 10.85], [5.13, 2.98, 11.22], [1.71, 7.03, 11.55], [3.86, 5.31, 11.88], [6.39, 5.31, 11.88], [1.71, 1.48, 12.14], [1.71, 5.08, 12.66], [3.86, 0.91, 12.69], [6.39, 0.91, 12.69], [2.99, 3.23, 13.06], [0.43, 3.23, 13.06], [5.13, 6.76, 13.13], [5.13, 2.6, 13.58], [2.99, 6.51, 13.9], [0.43, 6.51, 13.9], [5.13, 4.8, 14.3], [1.71, 1.16, 14.45], [5.13, 0.53, 14.91], [1.71, 4.6, 15.06], [3.85, 2.89, 15.45], [6.4, 2.89, 15.45], [1.71, 6.79, 15.78], [1.71, 2.63, 16.23], [3.85, 6.17, 16.3], [6.4, 6.17, 16.3], [2.99, 0.78, 16.65], [0.43, 0.78, 16.65], [5.13, 4.32, 16.72], [5.13, 0.16, 17.17], [2.99, 4.06, 17.49], [0.43, 4.06, 17.49], [5.13, 2.35, 17.88], [1.71, 6.43, 18.04], [5.13, 5.79, 18.49], [1.71, 2.16, 18.65], [3.85, 0.45, 19.04], [6.4, 0.45, 19.04], [1.71, 4.35, 19.36], [1.71, 0.19, 19.81], [3.85, 3.72, 19.88], [6.4, 3.72, 19.88], [2.99, 6.05, 20.23], [0.43, 6.05, 20.23], [5.13, 1.88, 20.3], [5.13, 5.42, 20.75], [2.99, 1.62, 21.08], [0.43, 1.62, 21.08], [5.13, 7.62, 21.47], [1.71, 3.98, 21.62], [5.13, 3.35, 22.08], [1.71, 7.42, 22.23], [3.85, 5.71, 22.63], [6.4, 5.71, 22.63], [1.71, 1.91, 22.95], [1.7, 5.46, 23.42], [3.84, 1.27, 23.46], [6.42, 1.26, 23.48], [2.98, 3.61, 23.81], [0.44, 3.6, 23.81], [5.12, 7.13, 23.89], [5.12, 2.96, 24.32], [2.99, 6.85, 24.71], [0.41, 6.85, 24.74], [5.12, 5.16, 25.05], [1.75, 1.5, 25.22], [5.09, 0.83, 25.64], [1.7, 4.98, 25.89], [3.84, 3.21, 26.16], [6.41, 3.23, 26.14], [1.72, 7.17, 26.6], [1.7, 3.01, 26.98], [3.85, 6.47, 27.19], [6.46, 6.43, 27.28], [2.95, 1.15, 27.56], [0.42, 1.14, 27.38], [5.13, 4.57, 27.46], [5.14, 0.51, 27.94], [3.0, 4.22, 28.33], [0.36, 4.01, 28.4], [5.08, 2.59, 28.5], [5.13, 5.1, 29.59], [5.96, 6.86, 40.92], [0.38, 1.07, 37.79], [1.62, 6.79, 34.42], [6.07, 6.86, 31.4], [5.96, 3.0, 40.92], [0.38, 4.92, 37.79], [1.52, 2.93, 34.33], [6.09, 2.96, 30.95], [2.55, 1.08, 40.92], [3.8, 3.0, 37.79], [4.98, 1.05, 34.43], [2.69, 1.02, 31.22], [2.55, 4.93, 40.92], [3.8, 6.85, 37.79], [4.96, 4.84, 34.4], [2.73, 5.02, 30.93]], "largest_force_eV_per_A": 0.065}, "notes_on_the_results": {"warnings": ["YF₃'s bare levels, and so the dipole, are those of its partly filled plane, and may be far from a real surface's. So may the line-up, where the crystals hardly bond.", "The crystals have begun to react or mix, and the values include that. These atoms have lost at least half of their shortest bonds to their own crystal, and are bonded to the other: 1 F of YF₃ (from Y to Ac)."]}, "run_times": ["structure search with the learned potential PET-MAD and D3 (112 atoms): 270 s on 16 vCPUs (Intel Xeon).", "r²SCAN+rVV10 potentials and edges of a bulk crystal in our DFT code (16 atoms): 5 s on 16 vCPUs (AMD EPYC).", "HSE06 band edges of a bulk crystal in our DFT code (16 atoms): 9 s on 16 vCPUs (Intel Xeon).", "r²SCAN+rVV10 relaxation of a slab in our DFT code, 2 runs (16 to 112 atoms): 95 to 1,358 s each on 16 vCPUs (AMD EPYC).", "r²SCAN+rVV10 single point of a slab in our DFT code, 2 runs (16 to 112 atoms): 48 to 821 s each on 16 vCPUs (AMD EPYC).", "r²SCAN+rVV10 relaxation of a slab in our DFT code (96 atoms): 54 s on 16 vCPUs (AMD EPYC).", "r²SCAN+rVV10 single point of a slab in our DFT code (96 atoms): 94 s on 16 vCPUs (Intel Xeon)."]}